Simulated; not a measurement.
{"formula": "HfZr3W8", "space_group": "R3m", "property": "plasma frequency and Fermi velocity", "method": {"name": "r²SCAN", "program": "The DFT code and BoltzTraP2 26.3.1", "known_error": "In our tests on 28 metals, its plasma frequencies missed the measured ones by 13% in the median and were mostly too high, most of all in the magnets Fe and FeSn, at 1.7 and 2.6 times the measured."}, "notes": ["BoltzTraP2 interpolated the bands from 663 irreducible k-points. The sums over the Fermi surface are at 300 K, without spin–orbit coupling. The plasma frequency is Drude's, unscreened. All electrons are taken to have one mean free path λ, which isn't calculated. Correlations that make electrons heavier are left out."], "values": {"plasma_frequency_eV": 4.51, "rms_fermi_velocity_1e5_m_per_s": 6.11, "resistivity_times_mean_free_path_1e-16_ohm_m2": 16.2, "lowest_plasma_frequency_eV": 4.46, "highest_plasma_frequency_eV": 4.53, "resistivity_times_mean_free_path_along_best_axis_1e-16_ohm_m2": 16.0, "resistivity_times_mean_free_path_along_worst_axis_1e-16_ohm_m2": 16.7}, "structure": {"cell": {"a": 5.387, "c": 26.401}, "sites": [["Hf", "3a", 0, 0, 0], ["Zr", "3a", 0, 0, 0.1247], ["Zr", "3a", 0, 0, 0.4999], ["Zr", "3a", 0, 0, 0.6251], ["W", "3a", 0, 0, 0.3124], ["W", "3a", 0, 0, 0.8125], ["W", "9b", 0.1665, 0.8335, 0.896], ["W", "9b", 0.1668, 0.8332, 0.3955]], "relaxed_in": "r²SCAN", "starting_structure": "a guess, made by putting other elements into another crystal's structure, and relaxing or resizing it with learned potentials"}, "ground_state": {"method": "r²SCAN", "program": "dft", "energy_above_hull_meV_per_atom": 0, "magnetic_order": "none"}, "notes_on_the_results": {"notes": ["The plasma frequency is 4.53 eV in the ab plane and 4.46 along c, with a root mean square of 4.51. On their own k-mesh, these sums have 0.38 states per eV and atom at the Fermi level.", "The resistivity times λ is 16.0 × 10⁻¹⁶ Ω m² in the ab plane and 16.7 along c, with a harmonic mean of 16.2."]}, "run_times": {"this_property": ["r²SCAN single point with band energies (12 atoms, 242 k-points, bands at 48 k-points): 42 s on 4 vCPUs (AMD EPYC).", "r²SCAN single point with band energies, 6 runs (12 atoms, 242 k-points): from 18 s (bands at 98 k-points) to 58 s (bands at 663 k-points) on 16 vCPUs (AMD EPYC), summing to 3.8 min.", "BoltzTraP2, band interpolation and Boltzmann transport, 4 runs (12 atoms, 9 bands): from 6 s (48 irreducible k-points) to 9 s (663 irreducible k-points) on 4 vCPUs (AMD EPYC), summing to 32 s.", "Together these used 65 vCPU-minutes."]}}